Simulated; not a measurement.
{"formula": "Gd7YO12", "space_group": "I2_12_12_1", "property": "magnetic ground state among collinear orders", "method": {"name": "r²SCAN", "program": "dft", "known_error": "On compounds whose moments are Gd's in our tests, it told rightly whether a magnet has a net moment or is an antiferromagnet in 74 of 88, and gave a net moment to 14 of the 68 antiferromagnets. Its competing phases and elements may have used one too. Put on one zero, their energies agreed within 0.13 meV per atom in nine of ten, but about one magnetic run in fifty ended in another state."}, "notes": ["The moments are spins alone, and a site's is that within a sphere whose radius is about 0.4 of its atom's shortest bond.", "A label such as Gd1 counts that element's sites, in the structure's order.", "The gap in r²SCAN is typically 20 to 30% too narrow, by our tests."], "caution": "Some of these results are doubtful; see the notes after them.", "structure": {"cell": {"a": 10.778, "b": 10.773, "c": 10.782}, "sites": [["Gd", "4a", 0.2183, 0, 0.25], ["Gd", "4a", 0.7194, 0, 0.25], ["Gd", "4b", 0.25, 0.7814, 0], ["Gd", "4c", 0, 0.25, 0.2177], ["Gd", "4c", 0, 0.25, 0.7192], ["Gd", "8d", 0.0003, 0.0013, 0.9992], ["Y", "4b", 0.25, 0.2821, 0], ["O", "8d", 0.0988, 0.1401, 0.3707], ["O", "8d", 0.1013, 0.3574, 0.8716], ["O", "8d", 0.1293, 0.0992, 0.6412], ["O", "8d", 0.1298, 0.4003, 0.1392], ["O", "8d", 0.1407, 0.3711, 0.5994], ["O", "8d", 0.1423, 0.131, 0.098]], "relaxed_in": "r²SCAN", "starting_structure": "a guess, made by putting other elements into another crystal's structure, and relaxing or resizing it with learned potentials"}, "values": {"magnetic_order": "ferrimagnetic", "kind_of_order_is_decided_in_this_method": false, "net_moment_μB_per_formula_unit": 7.0, "magnetisation_T": 0.26, "site_moments_μB": {"Gd1": 6.85, "Gd2": -6.85, "Gd3": -6.85, "Gd4": -6.85, "Gd5": 6.85, "Gd6": 6.86}, "list_of_orders": [{"order": "the ground state's order (spins opposed in all of the Gd4–Gd6 pairs at 3.57 Å, all of the Gd2–Gd6 pairs at 3.58 Å and none of the Gd1–Gd6 pairs at 3.58 Å)", "energy_meV_per_magnetic_atom": -4.5}, {"order": "spins opposed in all of the Gd4–Gd6 pairs at 3.57 Å, none of the Gd2–Gd6 pairs at 3.58 Å and none of the Gd1–Gd6 pairs at 3.58 Å", "energy_meV_per_magnetic_atom": -4.3}, {"order": "spins opposed in none of the Gd4–Gd6 pairs at 3.57 Å, all of the Gd2–Gd6 pairs at 3.58 Å and all of the Gd1–Gd6 pairs at 3.58 Å", "energy_meV_per_magnetic_atom": -4.3}, {"order": "parallel spins", "energy_meV_per_magnetic_atom": 0}]}, "ground_state": {"method": "r²SCAN", "program": "dft", "energy_above_hull_meV_per_atom": 1}, "notes_on_the_results": {"notes": ["By their coarse meshes of k-points, the list's energies can be several meV off.", "The magnetic order is undecided, since the lowest states are too close to rank with confidence. One of them has a net moment of 14.0 μB per formula unit, and the values are for another. Spins are opposed in all of the Gd4–Gd6 pairs at 3.57 Å and in all of the Gd2–Gd6 pairs at 3.58 Å.", "This is the lowest state found from 88 collinear starts. The list's distances and energies, per Gd, are from rougher runs with fewer k-points, on the structure relaxed from parallel spins. With the full k-points, and relaxed only where that promised a gain, this state lies 4.5 meV per Gd below parallel spins. Relaxing this order promised next to no gain, so its structure is the one to which the parallel start relaxed. The list leaves out further states, from −4.3 up."]}}